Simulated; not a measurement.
{"material": "P6₃/mmc Dy(10-10) on R-3 CaPtF₆(01-12)", "family": "metals on semiconductors and insulators", "design": {"substrate": "CaPtF6", "film": "Dy", "fit": 1}, "method": "Our DFT code. r²SCAN+rVV10 with PAW at 480 eV and a dipole correction, on two stoichiometric slabs that meet at one interface, in vacuum. A metal's slab is about 12 Å thick, and another's about 18 to 22 Å, or less in the densest crystals. The learned potential PET-MAD, with D3, thins the strained film, relaxes each slab's far face, and searches the placings of a few stored endings. It moves a magnetic metal, and some other magnets, only as a whole, and those thin as a usual metal does. For up to three pairs of endings, DFT then relaxes up to 6 Å on each side of the interface, with the rest of the film rigid, and the same atoms of each slab alone. The values are those of the pair with the highest work of separation less the cost of its two cuts, which is the potential's less what the bare slabs gain in DFT. Band edges are the unstrained bulk crystals' in HSE06, plus spin–orbit shifts from r²SCAN in VASP where an element is as heavy as Cu (in a magnet, only with Se, Br, Te or I). They are lined up by the atoms' potentials in each slab's middle, and followed to the interface along any field there. Where a metal's carriers enter r²SCAN's own bands, they are read just behind the relaxed atoms. The crystals were relaxed once beforehand in VASP's r²SCAN+rVV10, and PET-MAD ranked their faces.", "check_against_measurements": {"summary": "The barriers were compared with published measurements on 249 pairs, whatever face was measured and with a pair's two barriers related by its measured gap, and were 0.45 eV off for electrons and 0.53 for holes (root mean square), with the largest misses on wide gaps. Their differences between two substrates under one metal beat predicting none, though for electrons only narrowly without the gaps of over 5 eV, but those between two metals on one substrate didn't: they were 0.44 eV off against 0.38, though 70% of those measured at 0.2 eV or more had the right sign. The works were compared with those of 62 pairs, mostly from liquid drops on ceramics or glass and then raised by 28% (the median by which the solid metals' calculated surface energies exceed their liquids' measured surface tensions), and were 0.76 J/m² too high on average, most of all on nitrides, SiC and diamond, and their differences were worse than predicting none (1.04 against 0.54 J/m²). The dipole is unchecked. Where two metals' barriers were calculated to differ by 0.65 eV or more, the measured difference was typically a third of that, so a ranking of metals is the calculation's, and may not hold in real contacts. The 25 electron barriers that were calculated at 0.6 eV or less, with 1.5 eV or more for holes, were 0.5 eV too low on average. About a fifth of the library was added after this comparison: most of its magnets, ordered alloys and semimetals, every crystal of over 24 atoms, and those with Pr, Nd or a noble gas. Eleven electron barriers with those metals, seven of them Cr's, were then 0.77 eV off, or 0.43 without Cr on BN, which was 2.2 eV too low. Three more were stopped unfinished.", "properties": {"electron barrier": {"bar": "missed, with an error in a change of substrate of 0.63 eV, against a bar of 0.40 and 1.31 for predicting no change", "least_change_taken_as_resolved": "0.65 eV"}, "hole barrier": {"bar": "missed, with an error in a change of substrate of 0.80 eV, against a bar of 0.40 and 1.71 for predicting no change", "least_change_taken_as_resolved": "0.8 eV"}}, "failed": {"a barrier's change between two metals on one substrate": "an error of 0.44 eV, against a bar of 0.40 and 0.38 for predicting no change", "work of separation": "an error in a change of 1.04 J/m², against a bar of 0.45 and 0.54 for predicting no change"}}, "known_limit": "Against measurements of liquid metals on crystals with a gap, this method's works of separation did worse than predicting no change. They are those of ideal, clean faces, and can be many times the measured ones, above all on diamond, SiC and nitrides. Where our DFT code holds a lanthanide's 4f shell in the core, it uses pslibrary's PAW files with an added f projector. That projector was set by agreement with VASP, so a repeat in VASP isn't wholly independent. Our DFT code often warns that a k-mesh, which is shifted off Γ, lacks the crystal's symmetry. For 107 bulk crystals with that warning, the HSE06 gaps were within 0.1 eV of VASP's. Its effect on the slabs is untested.", "no_result": "In the learned potential PET-MAD the two crystals' atoms mix at once, so the search found no abrupt interface.", "run_times": ["HSE06 band edges of a bulk crystal in our DFT code (8 atoms): 7 s on 16 vCPUs (AMD EPYC).", "r²SCAN+rVV10 potentials and edges of a bulk crystal in our DFT code (8 atoms): 10 s on 16 vCPUs (Intel Xeon)."]}